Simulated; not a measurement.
{"material": "amorphous Al₅₉Si₃₄La₇ oxide", "family": "silicate, aluminate and oxynitride glasses", "design": {"Al": 59, "Mg": 0, "Sr": 0, "La": 7, "Y": 0, "Sc": 0, "Ta": 0, "Ti": 0, "nitrogen": 0}, "nominal_atomic_percent": {"Al": 22.1, "Si": 12.73, "La": 2.62, "O": 62.55}, "method": "One small cell of this glass, which a learned potential quenched from the melt. r²SCAN in the DFT code relaxed the atoms without spin, in a cell whose volume the potential had set, and HSE06 was run on the result. A gap lies between a cell's highest filled and lowest empty levels at Γ, so tail and defect states count. The formation energy is from the elements' crystals and O₂ and N₂ molecules, with no correction. The quench is many orders of magnitude faster than any real melt's, and the glass has no hydrogen or pores, so a deposited film may be denser or lighter. This composition may crystallise or unmix when it is really melted.", "check_against_measurements": "None of these values has been checked against measurements.", "atoms_in_the_cell": {"Al": 18, "La": 2, "O": 50, "Si": 10}, "shows_crystalline_order": false, "formation_energy_ev_per_atom": -3.082, "r2scan_gap_ev": 4.222, "hse06_gap_ev": 5.639, "relaxation": {"converged": true, "steps": 8, "energy_change_ev": -0.105, "largest_force_left_ev_per_angstrom": 0.016}, "structure_from_the_learned_potential": {"cubic_cell_side_angstrom": 10.139, "positions_angstrom": {"Al": [[4.943, 9.469, 5.478], [2.091, 7.702, 1.425], [7.729, 8.228, 4.978], [0.483, 5.938, 6.67], [9.815, 3.343, 8.243], [4.178, 2.293, 6.023], [5.725, 0.48, 3.297], [4.62, 1.846, 0.537], [7.151, 5.605, 4.205], [2.522, 0.599, 3.917], [1.354, 5.259, 3.387], [6.468, 3.058, 4.672], [9.389, 7.142, 2.378], [4.408, 3.958, 3.011], [6.428, 2.618, 8.221], [9.427, 4.252, 1.261], [0.119, 6.061, 9.683], [9.618, 3.9, 5.21]], "La": [[3.703, 9.849, 8.531], [9.196, 1.002, 3.107]], "O": [[5.944, 4.596, 3.529], [0.877, 2.241, 7.67], [6.453, 6.7, 5.391], [2.956, 4.788, 3.138], [7.779, 0.451, 0.582], [1.676, 1.316, 2.526], [8.044, 8.401, 9.391], [1.514, 9.368, 4.201], [9.097, 6.003, 1.031], [0.732, 5.121, 5.032], [4.44, 5.68, 6.883], [1.852, 5.488, 7.651], [0.992, 6.932, 2.729], [8.978, 8.744, 1.781], [9.46, 6.628, 8.19], [4.139, 10.11, 4.03], [0.579, 7.53, 5.98], [3.757, 4.843, 9.299], [2.897, 1.452, 0.13], [10.132, 4.25, 9.726], [9.166, 9.275, 4.595], [6.271, 4.019, 9.242], [4.493, 0.625, 6.556], [2.372, 1.672, 5.373], [5.338, 1.507, 9.089], [8.439, 2.809, 1.233], [6.395, 9.304, 4.462], [7.037, 1.626, 3.771], [0.144, 1.26, 0.361], [0.122, 4.141, 2.759], [4.808, 8.226, 6.681], [8.051, 8.376, 6.704], [5.549, 6.017, 0.737], [4.633, 2.683, 4.315], [0.728, 10.099, 6.534], [1.506, 6.85, 0.058], [8.339, 2.262, 8.73], [3.791, 7.647, 1.839], [6.108, 2.756, 6.456], [1.777, 9.371, 0.893], [6.68, 6.64, 7.983], [9.51, 4.411, 6.919], [4.707, 8.259, 9.57], [4.716, 3.535, 1.218], [6.418, 8.372, 1.402], [8.248, 6.886, 3.72], [3.418, 3.347, 7.145], [5.199, 0.819, 1.734], [9.979, 2.15, 5.185], [7.966, 4.125, 4.734]], "Si": [[5.055, 7.582, 0.854], [0.474, 8.966, 5.349], [3.312, 4.83, 7.725], [5.579, 6.792, 6.788], [8.068, 7.517, 8.04], [0.973, 1.546, 6.244], [7.76, 8.958, 0.72], [5.119, 4.66, 0.002], [8.696, 1.681, 0.103], [1.647, 0.819, 0.96]]}}, "structure_relaxed_by_dft": {"cubic_cell_side_angstrom": 10.139, "positions_angstrom": {"Al": [[4.895, 9.433, 5.488], [2.096, 7.713, 1.425], [7.678, 8.204, 4.996], [0.512, 5.947, 6.657], [9.835, 3.372, 8.229], [4.172, 2.277, 6.021], [5.681, 0.475, 3.318], [4.622, 1.855, 0.529], [7.139, 5.585, 4.21], [2.513, 0.645, 3.898], [1.366, 5.268, 3.383], [6.482, 3.024, 4.658], [9.391, 7.136, 2.387], [4.401, 3.933, 3.006], [6.413, 2.633, 8.209], [9.439, 4.255, 1.262], [0.144, 6.082, 9.682], [9.644, 3.918, 5.163]], "La": [[3.693, 9.829, 8.544], [9.243, 0.958, 3.141]], "O": [[5.935, 4.562, 3.548], [0.895, 2.272, 7.653], [6.446, 6.68, 5.402], [2.951, 4.762, 3.106], [7.793, 0.453, 0.567], [1.727, 1.409, 2.498], [8.038, 8.363, 9.409], [1.345, 9.529, 4.14], [9.122, 6.009, 1.026], [0.761, 5.14, 5.033], [4.447, 5.627, 6.866], [1.858, 5.459, 7.648], [0.994, 6.935, 2.717], [8.966, 8.744, 1.794], [9.463, 6.619, 8.187], [4.088, 10.062, 4.039], [0.633, 7.56, 5.963], [3.771, 4.89, 9.31], [2.911, 1.448, 0.081], [0.016, 4.262, 9.723], [9.1, 9.253, 4.621], [6.284, 4.043, 9.222], [4.483, 0.604, 6.56], [2.378, 1.681, 5.382], [5.37, 1.511, 9.101], [8.458, 2.803, 1.239], [6.348, 9.278, 4.473], [7.055, 1.582, 3.756], [0.166, 1.256, 0.363], [0.081, 4.17, 2.797], [4.769, 8.183, 6.679], [8.055, 8.345, 6.716], [5.578, 6.033, 0.753], [4.647, 2.623, 4.294], [0.694, 10.119, 6.541], [1.514, 6.907, 0.033], [8.374, 2.275, 8.735], [3.794, 7.638, 1.847], [6.111, 2.743, 6.444], [1.818, 9.401, 0.949], [6.661, 6.626, 7.988], [9.509, 4.42, 6.89], [4.71, 8.242, 9.571], [4.74, 3.541, 1.199], [6.405, 8.402, 1.411], [8.241, 6.87, 3.726], [3.469, 3.309, 7.206], [5.131, 0.837, 1.766], [9.995, 2.164, 5.165], [7.974, 4.109, 4.723]], "Si": [[5.054, 7.589, 0.861], [0.417, 8.997, 5.362], [3.325, 4.807, 7.744], [5.557, 6.761, 6.795], [8.057, 7.484, 8.05], [0.972, 1.559, 6.239], [7.757, 8.961, 0.722], [5.136, 4.68, 0.001], [8.725, 1.685, 0.103], [1.685, 0.846, 0.963]]}}, "run_times": ["a learned potential's quench at 7 K/ps in LAMMPS, 4 melts to a run, 4 runs (398 to 403 atoms): 3,246 to 4,123 s each on 4 vCPUs (AMD EPYC).", "a learned potential's quench of 6 small cells in LAMMPS (80 atoms): 194 s on 4 vCPUs (AMD EPYC).", "r²SCAN relaxation, 6 runs (80 to 83 atoms): 24 to 47 s each on 16 vCPUs (Intel Xeon).", "r²SCAN single point, 6 runs (80 to 83 atoms): 7 to 12 s each on 16 vCPUs (Intel Xeon).", "HSE06 single point, 6 runs (80 to 83 atoms): 16 to 21 s each on 16 vCPUs (Intel Xeon)."]}